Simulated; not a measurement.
{"series": "The size of Zn on a site of Al in crystals with a gap, at the charge 0", "what_changes": "the host", "about": "These values are gathered from the members' own records, and the series may have further members that aren't given here. A pair of members is compared in the methods that have both. The methods disagree on it if two put it in opposite orders, each by more than any stated margin, and it's otherwise too close to tell if one is within that margin. Signs are counted likewise. A percentage is null where the mean size is within the margin. Agreement between methods doesn't show that they're right.", "quantities": [{"quantity": "the relaxation volume, in Å³", "methods_and_checks": ["Plane-wave PAW DFT, from supercells' stresses, with each method on its own lattice. Against measurements, and as a share of their mean size, HSE06 missed the volumes of 12 dopants in Si, Ge, GaAs and diamond by 20% on average, the pressure shifts of 16 levels in Si, Ge, GaAs and InP by 19%, and the traceless dipoles of 6 defects in Si and diamond by 26%, with every clear sign right. Most of those levels' shifts are largely the band's own. No other host was checked, and so no oxide or nitride."], "members": [{"member": "rhombohedral LaAlO3", "HSE06": 9.1, "DD-r²SCAN": 8.8}, {"member": "wurtzite AlN", "HSE06": 4.2, "DD-r²SCAN": 4.3, "r²SCAN": 3.4}, {"member": "zinc-blende AlAs", "HSE06": 0.9, "DD-r²SCAN": 0.3, "r²SCAN": -0.2}, {"member": "α-Al2O3", "HSE06": 4.5, "r²SCAN": 4.2, "HSEsol": 3.9}], "agreement": {"margin": 0.7, "all methods": {"on_each_member's_sign": {"agree": 3, "disagree": 0, "too_close_to_tell": 1}, "on_each_pair's_order": {"agree": 4, "disagree": 0, "too_close_to_tell": 1}}, "DD-r²SCAN against HSE06": {"on_each_member's_sign": {"agree": 2, "disagree": 0, "too_close_to_tell": 1}, "on_each_pair's_order": {"agree": 3, "disagree": 0}, "mean_difference": -0.267, "mean_absolute_difference_as_percent_of_the_mean_size": 7.0, "mean_absolute_difference_in_changes_between_members_as_percent_of_their_mean_size": 8.5}, "r²SCAN against HSE06": {"on_each_member's_sign": {"agree": 2, "disagree": 0, "too_close_to_tell": 1}, "on_each_pair's_order": {"agree": 2, "disagree": 0, "too_close_to_tell": 1}, "mean_difference": -0.733, "mean_absolute_difference_as_percent_of_the_mean_size": 22.9, "mean_absolute_difference_in_changes_between_members_as_percent_of_their_mean_size": 22.2}}}]}